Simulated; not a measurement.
{"series": "Adsorption of compounds of Mo on hydroxylated anatase TiO₂(001), with 4.7 terminal OH per nm²", "what_changes": "the ligands", "about": "These values are gathered from the members' own records, and the series may have further members that aren't given here. A pair of members is compared in the methods that have both. The methods disagree on it if two put it in opposite orders, each by more than any stated margin, and it's otherwise too close to tell if one is within that margin. Signs are counted likewise. A percentage is null where the mean size is within the margin. Agreement between methods doesn't show that they're right.", "quantities": [{"quantity": "adsorption energy, in eV", "methods_and_checks": ["Plane-wave PAW DFT, with one adsorbate in a periodic slab's cell. A learned potential proposed the poses, r²SCAN+rVV10 relaxed the best, and the other functionals took its lowest structure, which they relaxed again on metals and left as it was elsewhere, so another form may be lower in them. Each value is for the lowest structure found in which the adsorbate stays whole, counted from the clean slab and the free adsorbate, and is negative for binding. A member that reacted in every start, or in effect in its lowest structure, is missing. Reactions weren't searched for and no barrier was calculated, so a member with no remark on a lower product may be only metastable too. Members can also differ in their cell, as each one's coverage shows, and unlike surfaces in their slab's thickness and in how fully they're ended."], "members": [{"member": "MoO2Cl2", "note": "0.8 per nm²; Mo bonded to the surface's O at 1.93 Å; its class is unchecked against measurements; its own record has a doubt", "r²SCAN+rVV10": -1.28, "rev-vdW-DF2": -0.88, "RPBE-D3": -0.74, "HSE06-D3": -1.35, "ωB97M-V": -1.23}, {"member": "MoOCl4", "note": "0.8 per nm²; Mo bonded to the surface's O at 2.35 Å, hydrogen-bonded; its class is unchecked against measurements", "r²SCAN+rVV10": -1.14, "rev-vdW-DF2": -0.9, "RPBE-D3": -1.03, "HSE06-D3": -1.31, "ωB97M-V": -1.21}, {"member": "MoCl5", "note": "0.8 per nm²; Mo bonded to the surface's O at 1.80 Å, hydrogen-bonded, with 1 Mo–Cl bond much stretched, with 1 Ti–O and 1 O–H bonds of the slab opened; its class is unchecked against measurements; its own record has a doubt", "r²SCAN+rVV10": -1.85, "rev-vdW-DF2": -1.51, "RPBE-D3": -1.67, "HSE06-D3": -2.14, "ωB97M-V": -2.04}, {"member": "MoF6", "note": "0.8 per nm²; Mo bonded to the surface's O at 1.87 Å, hydrogen-bonded; the search also met a lower product of a reaction, at -2.22 eV in r²SCAN+rVV10; its class is unchecked against measurements", "r²SCAN+rVV10": -1.32, "rev-vdW-DF2": -0.78, "RPBE-D3": -0.44, "HSE06-D3": -1.12, "ωB97M-V": -1.29}, {"member": "Mo(CO)6", "note": "0.8 per nm²; hydrogen-bonded; its class is unchecked against measurements", "r²SCAN+rVV10": -0.58, "rev-vdW-DF2": -0.43, "RPBE-D3": -0.57, "HSE06-D3": -0.74, "ωB97M-V": -0.61}, {"member": "Mo(C6H6)2", "note": "0.8 per nm²; no bond to the surface; on a denser k-mesh than usual; this state may have a partly filled band, so its energy may depend more than usual on the coverage; its class is unchecked against measurements; its own record has a doubt", "r²SCAN+rVV10": -1.26, "rev-vdW-DF2": -1.12, "RPBE-D3": -1.33}, {"member": "Mo(NMe2)4", "note": "0.8 per nm²; N bonded to the surface's Ti at 2.15 Å; its class is unchecked against measurements; its own record has a doubt", "r²SCAN+rVV10": -1.44, "rev-vdW-DF2": -0.87, "RPBE-D3": -1.01, "HSE06-D3": -1.17}, {"member": "Mo(NtBu)2(NMe2)2", "note": "0.4 per nm²; N bonded to the surface's Ti at 2.17 Å; its class is unchecked against measurements", "r²SCAN+rVV10": -2.03, "rev-vdW-DF2": -1.38, "RPBE-D3": -1.65, "HSE06-D3": -1.93, "ωB97M-V": -2.24}], "agreement": {"margin": 0.05, "all methods": {"on_each_member's_sign": {"agree": 8, "disagree": 0}, "on_each_pair's_order": {"agree": 17, "disagree": 9, "too_close_to_tell": 2}}, "rev-vdW-DF2 against r²SCAN+rVV10": {"on_each_member's_sign": {"agree": 8, "disagree": 0}, "on_each_pair's_order": {"agree": 19, "disagree": 4, "too_close_to_tell": 5}, "mean_difference": 0.379, "mean_absolute_difference_as_percent_of_the_mean_size": 27.8, "mean_absolute_difference_in_changes_between_members_as_percent_of_their_mean_size": 46.4}, "RPBE-D3 against r²SCAN+rVV10": {"on_each_member's_sign": {"agree": 8, "disagree": 0}, "on_each_pair's_order": {"agree": 19, "disagree": 5, "too_close_to_tell": 4}, "mean_difference": 0.307, "mean_absolute_difference_as_percent_of_the_mean_size": 23.9, "mean_absolute_difference_in_changes_between_members_as_percent_of_their_mean_size": 73.2}, "HSE06-D3 against r²SCAN+rVV10": {"on_each_member's_sign": {"agree": 7, "disagree": 0}, "on_each_pair's_order": {"agree": 14, "disagree": 4, "too_close_to_tell": 3}, "mean_difference": -0.0171, "mean_absolute_difference_as_percent_of_the_mean_size": 13.1, "mean_absolute_difference_in_changes_between_members_as_percent_of_their_mean_size": 45.2}, "ωB97M-V against r²SCAN+rVV10": {"on_each_member's_sign": {"agree": 6, "disagree": 0}, "on_each_pair's_order": {"agree": 13, "disagree": 0, "too_close_to_tell": 2}, "mean_difference": -0.07, "mean_absolute_difference_as_percent_of_the_mean_size": 7.1, "mean_absolute_difference_in_changes_between_members_as_percent_of_their_mean_size": 21.2}}}]}